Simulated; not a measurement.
{"title": "Ordered monolayers of R–PO(OH)₂ (R = 11-hydroxyundecyl) on bare Cu₂O(111)", "method": "Plane-wave PAW DFT in VASP 6.6.1, at 0 K with no vibrations. rev-vdW-DF2 relaxed the structures, and r²SCAN+rVV10, optB88-vdW and BEEF-vdW are single points on those. The three vdW-DFs use VASP's recommended PAW datasets at 500 eV, and r²SCAN+rVV10 harder ones at 600 eV. The single points have real-space projectors, a dipole correction and on a metal a finer mesh of k-points than the relaxations. Smearing is Gaussian, of 0.15 eV on a metal and otherwise 0.03, and energies are extrapolated to none. At each density, rigid molecules with extended chains were packed from random starts, the learned potential PET-MAD-S with D3 relaxed and varied the best of those, and DFT relaxed the lowest few. The free molecule is the lowest of up to four conformers, with its chain extended. A second search on the potential began from the lowest arrangements of the heads and their protons that it had found with ethyl tails. Where a layer seemed to lie too high it had a further start, which was built from a like layer with another tail or on a like face, or came from a longer search on the potential.", "known_errors": "This kind of calculation missed our marks against measured monolayers, each of which was compared at its measured density, or else at the one with the lowest energy per molecule. For 33 layers the change of work function was off by 0.5 to 0.6 eV (69 to 87%, by the functional), mostly too negative, which is about as poor as guessing one value. Only 8 of those were measured from a clean face, and there rev-vdW-DF2 was off by 0.4 eV (56%). The tilts of 22 were off by 23° (109%), mostly too large. The thicknesses of 13 were off by 18%, and the densities of 18 by 19%, both mostly too small. The energies are unchecked. A second, harder search of 55 random layers found a packing over 0.1 eV lower for 3 of them, by up to 0.3 eV (16%). It moved their changes of work function, which depend strongly on the packing, by about 0.14 eV (12%) on average, and by up to 1.6 eV. Finer k-points moved 16 layers' energies by at most 0.02 eV (0.3% on average). The layer is a perfect crystal with at most three molecules in its cell, on a flat face. So small a cell can space the heads unevenly, which overstates a layer's crowding. A real layer has disordered chains, domains and pinholes, and may rebuild the face, as thiolates do on Cu, Ag and Au by binding adatoms. The search started from the stated form of the head, with acidic protons free to move, so another form may be lower. No barrier to forming the layer, or to its falling apart, was calculated. The energies leave out the entropy that a gas loses on binding, and any solvent, so they don't by themselves say which density forms. ", "face": {"name": "bare Cu₂O(111)", "made": "The slab was cut from the bulk crystal, with 4 trilayers, of which the lowest 2 are held. Its back is bare and relaxed. It keeps the lattice constants of r²SCAN+rVV10, and was relaxed again in each layer's own cell.", "reference": "In some cells the clean face takes another form, which in rev-vdW-DF2 lowers its energy by 0.13 eV per nm², and changes its work function by -0.13 eV. The energies and changes of work function all count from that form, whose gain per area and vacuum level are from runs in one such cell.", "caveat": "This is the stoichiometric face, whose singly bonded Cu have sunk sideways, 1.6 Å from their sites, and move easily. A face without them may be more stable, and wasn't tried."}, "molecule": {"formula": "C₁₁H₂₅O₄P", "smiles": "OP(=O)(O)CCCCCCCCCCCO", "R": "11-hydroxyundecyl"}, "equation": "R–PO(OH)₂ → RPO₃H* + H*", "notation": "* marks what is on the face, and a negative energy is downhill from the clean face and the gas. The H* is on one of the face's anions. A tilt is from the face's normal, and the thickness runs from the clean face's highest atom to each molecule's highest, both other than H, and is averaged over the cell's molecules. The change of work function is that of the vacuum level over the face, against that under the slab. It leaves out band bending.", "layers": [{"molecules_per_nm²": 4.84, "area_per_molecule_Å²": 20.7, "molecules_in_the_cell": 3, "k_points": "2×3", "energy_of_the_equation_per_molecule_eV": {"rev-vdW-DF2": -2.9, "r²SCAN+rVV10": -3.09, "optB88-vdW": -3.42, "BEEF-vdW": -2.28}, "energy_per_area_in_rev-vdW-DF2_eV_per_nm²": -14.0, "change_of_work_function_eV": {"rev-vdW-DF2": -0.11, "r²SCAN+rVV10": -0.12, "optB88-vdW": -0.1, "BEEF-vdW": 0.03}, "tilt_of_each_tail_degrees": [26, 28, 30], "thickness_Å": 16.2, "gauche_bonds_within_the_cell's_tails": 0, "each_molecule's_bonds_to_the_face_Å": ["none", "O–Cu 1.87", "O–Cu 1.88"], "packings_relaxed_with_the_potential": 480, "DFT's_other_packings_above_it_eV_per_molecule": [0.01, 0.13], "notes_on_the_results": {"doubts": ["Not every molecule has a bond to the face, going by distances.", "Protons moved as it relaxed. In each cell the molecules have given 2 to the face, where by the equation they give 3. The values are of the relaxed structure.", "One of the face's Cu has moved by 0.9 Å under the layer, and the values include that change of the face."]}}, {"molecules_per_nm²": 3.23, "area_per_molecule_Å²": 31.0, "molecules_in_the_cell": 1, "k_points": "3×3", "energy_of_the_equation_per_molecule_eV": {"rev-vdW-DF2": -3.03, "r²SCAN+rVV10": -3.2, "optB88-vdW": -3.53, "BEEF-vdW": -2.72}, "energy_per_area_in_rev-vdW-DF2_eV_per_nm²": -9.8, "change_of_work_function_eV": {"rev-vdW-DF2": -0.58, "r²SCAN+rVV10": -0.57, "optB88-vdW": -0.57, "BEEF-vdW": -0.44}, "tilt_of_each_tail_degrees": [53], "thickness_Å": 11.6, "gauche_bonds_within_the_cell's_tails": 0, "each_molecule's_bonds_to_the_face_Å": ["O–Cu 1.85"], "packings_relaxed_with_the_potential": 239, "DFT's_other_packings_above_it_eV_per_molecule": [0.05, 0.05, 0.1], "notes_on_the_results": {"doubts": ["One of the face's Cu has moved by 1.4 Å under the layer, and the values include that change of the face."]}}], "between_the_densities": {"molecules_per_nm²_with_the_lowest_energy_per_molecule": {"rev-vdW-DF2": 3.23, "r²SCAN+rVV10": 3.23, "optB88-vdW": 3.23, "BEEF-vdW": 3.23}, "one_density_is_within_0.05_eV_of_the_lowest_in_every_method": true, "energy_of_each_added_molecule_eV": {"from 3.23 to 4.84 per nm²": {"rev-vdW-DF2": -2.6, "r²SCAN+rVV10": -2.9, "optB88-vdW": -3.2, "BEEF-vdW": -1.4}}, "note": "An added molecule's energy is a small difference between two layers, which magnifies their errors several times."}, "structure_of_one_layer": {"molecules_per_nm²": 3.23, "cell_Å": [[2.991, -5.181, 0.0], [2.991, 5.181, 0.0], [0.0, 0.0, 48.0]], "atoms_Å": ["O 3.50 1.74 1.00 held", "Cu 0.98 -0.50 2.22 held", "Cu 2.12 2.66 1.72 held", "Cu 1.95 -2.58 1.63 held", "Cu 3.38 0.08 1.69 held", "O 3.50 -1.71 2.11 held", "O 2.84 -4.79 3.47 held", "Cu 3.04 -1.50 3.91 held", "Cu 4.33 1.22 4.16 held", "Cu 1.33 1.23 4.21 held", "Cu 2.77 3.87 4.25 held", "O 2.84 2.11 4.84 held", "O 2.76 -1.35 5.78", "Cu 2.81 2.09 6.67", "Cu 1.28 -0.48 6.54", "Cu 4.25 -0.50 6.54", "Cu 2.77 -3.06 6.56", "O 5.76 0.38 7.25", "O 2.76 2.07 8.51", "Cu 2.71 5.43 9.11", "Cu 4.20 -2.23 8.97", "Cu 4.28 2.94 9.10", "Cu 2.75 0.27 8.92", "O 2.77 -1.38 9.81", "O 5.77 0.03 10.95", "P 4.78 0.11 12.12", "O 3.54 -0.76 12.07", "O 4.25 1.64 12.25", "C 5.73 -0.24 13.61", "C 6.85 0.77 13.90", "C 7.67 0.39 15.13", "C 8.71 1.44 15.51", "C 9.55 1.07 16.73", "C 10.62 2.10 17.06", "C 11.45 1.75 18.29", "C 12.50 2.81 18.64", "C 13.35 2.47 19.87", "C 14.45 3.51 20.10", "C 15.35 3.20 21.30", "O 16.48 4.08 21.39", "H 4.97 2.31 12.16", "H 6.14 -1.26 13.48", "H 5.01 -0.29 14.45", "H 6.41 1.77 14.04", "H 7.52 0.83 13.02", "H 6.99 0.22 15.99", "H 8.17 -0.58 14.94", "H 8.19 2.41 15.70", "H 9.37 1.62 14.64", "H 8.89 0.93 17.60", "H 10.03 0.08 16.56", "H 11.30 2.23 16.19", "H 10.15 3.09 17.21", "H 10.78 1.61 19.16", "H 11.95 0.78 18.13", "H 13.17 2.96 17.77", "H 12.00 3.78 18.81", "H 12.69 2.42 20.76", "H 13.81 1.47 19.73", "H 13.99 4.50 20.24", "H 15.09 3.58 19.20", "H 15.78 2.18 21.20", "H 14.76 3.22 22.23", "H 16.15 4.99 21.46", "H 3.03 -1.13 10.84"]}, "run_times": ["rev-vdW-DF2 relaxation of a molecule in VASP, with the learned potential PET-MAD-S choosing the steps, 4 runs (41 atoms): 391 to 635 s each on 32 vCPUs (AMD EPYC).", "single points of a molecule in VASP, in rev-vdW-DF2, optB88-vdW, BEEF-vdW (41 atoms): 490 s on 32 vCPUs (AMD EPYC).", "single points of a molecule in VASP, in r²SCAN+rVV10 (41 atoms): 431 s on 32 vCPUs (AMD EPYC).", "search over packings with the learned potential PET-MAD-S and D3, 11 runs (87 to 171 atoms): 1,292 to 3,269 s each on 32 vCPUs (AMD EPYC, Intel Xeon).", "rev-vdW-DF2 relaxation in VASP, with the learned potential PET-MAD-S choosing the steps, 7 runs (65 to 171 atoms): 534 to 3,777 s each on 32 vCPUs (AMD EPYC, Intel Xeon).", "rev-vdW-DF2 relaxation in VASP, with the learned potential PET-MAD-S choosing the steps, 4 runs (24 to 48 atoms): 892 to 5,487 s each on 16 vCPUs (AMD EPYC).", "single points in VASP, in rev-vdW-DF2, optB88-vdW, BEEF-vdW, 2 runs (65 to 171 atoms): 813 to 1,523 s each on 32 vCPUs (AMD EPYC, Intel Xeon).", "single points in VASP, in r²SCAN+rVV10, 4 runs (24 to 171 atoms): 212 to 2,092 s each on 32 vCPUs (AMD EPYC, Intel Xeon).", "single points in VASP, in rev-vdW-DF2, with spin, 2 runs (65 to 171 atoms): 380 to 2,622 s each on 32 vCPUs (AMD EPYC, Intel Xeon).", "single points in VASP, in rev-vdW-DF2, optB88-vdW, BEEF-vdW, 2 runs (24 to 48 atoms): 1,366 to 1,831 s each on 16 vCPUs (AMD EPYC).", "search over packings with the learned potential PET-MAD-S and D3, 11 runs (37 to 65 atoms): 210 to 486 s each on 16 vCPUs (AMD EPYC, Intel Xeon)."]}